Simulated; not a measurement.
{"formula": "CeVOSe2", "space_group": "C2/m", "property": "band gap", "method": {"name": "HSE06, without phonons or spin–orbit coupling", "program": "dft", "known_error": "In our tests HSE06 gave no result for about one crystal in 500."}, "notes": ["The remaining notes are on the crystal's structure and ground state.", "r²SCAN leaves the 4f electron of trivalent Ce at the Fermi level, which can make an insulator a metal. A partly filled 4f shell has several states in r²SCAN, and a calculation can end in one that is up to 0.1 eV per atom above the lowest.", "Without a U, r²SCAN can turn an insulating sulfide or selenide with moments into a metal, as r²SCAN did GaV₄S₈ in our tests, though most such metals had no gap in HSE06 either.", "r²SCAN can give a metal moments that are too large, or that the real one lacks, and can choose the wrong order."], "values": {"band_gap_eV": null}, "structure": {"cell": {"a": 11.622, "b": 3.873, "c": 8.326, "beta": 90.63}, "sites": [["Ce", "4i", 0.231, 0, 0.3072], ["V", "2a", 0, 0, 0], ["V", "2d", 0, 0.5, 0.5], ["O", "4i", 0.329, 0, 0.5602], ["Se", "4i", 0.0484, 0, 0.6996], ["Se", "4i", 0.3581, 0, 0.9603]], "relaxed_in": "r²SCAN", "starting_structure": "a guess, made by putting other elements into another crystal's structure, and relaxing or resizing it with learned potentials"}, "ground_state": {"method": "r²SCAN", "program": "dft", "energy_above_hull_meV_per_atom": 0, "band_gap_eV": 0.0, "magnetic_order": "ferromagnetic"}, "notes_on_the_results": {"notes": ["HSE06 gave no result. The run of HSE06 didn't finish."]}, "run_times": {"this_property": ["HSE06 single point with band energies, unfinished, 2 runs (10 atoms, 96 k-points, spin-polarised): 5.0 h (bands at 11 k-points) and 5.0 h (bands at 8 k-points) on 16 vCPUs.", "PBEsol+U single point, 4 runs (10 atoms, 12 k-points, spin-polarised): 10 s to 1.7 min each on 4 vCPUs, summing to 2.8 min.", "PBEsol+U search for the lowest filling of the orbitals (10 atoms, 12 k-points, spin-polarised, light settings): 8.9 min on 4 vCPUs (Intel Xeon).", "HSE06 single point with band energies (10 atoms, 96 k-points, bands at 11 k-points, spin-polarised): 4.0 h on 16 vCPUs (AMD EPYC).", "Together these used 224 vCPU-hours."]}}